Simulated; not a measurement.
{"formula": "Sr5P3F", "space_group": "P6_3/mcm", "property": "lattice thermal conductivity", "of": {"temperature_K": 300}, "method": {"name": "harmonic phonons by finite displacements in r²SCAN+rVV10", "program": "Our DFT code for the forces and phonopy 4.13 for the interpolation, with our own scripts for the force constants and sums", "known_error": "In our tests of r²SCAN, 11 of 136 crystals with a measured structure had an imaginary mode, and in 7 crystals whose lowest mode was at 20i to 73i cm⁻¹, VASP's lay within 9 cm⁻¹ of it."}, "notes": ["The remaining notes are on the crystal's structure and ground state.", "The gap in r²SCAN+rVV10 is typically 20 to 30% too narrow, by our tests."], "values": {"conductivity_W_per_m_K": null}, "structure": {"cell": {"a": 8.726, "c": 6.895}, "sites": [["Sr", "4d", "1/3", "2/3", 0], ["Sr", "6g", 0.2471, 0, 0.25], ["P", "6g", 0.6078, 0, 0.25], ["F", "2b", 0, 0, 0]], "relaxed_in": "r²SCAN+rVV10", "starting_structure": "a guess, made by putting other elements into another crystal's structure, and relaxing or resizing it with learned potentials"}, "ground_state": {"method": "r²SCAN+rVV10", "program": "our DFT code", "energy_above_hull_meV_per_atom": 0, "magnetic_order": "none"}, "notes_on_the_results": {"notes": ["No conductivity was calculated, since the Boltzmann equation needs every phonon to be real.", "There are imaginary modes at 2 of the 4 wavevectors that were calculated. The lowest calculated mode is 20i cm⁻¹ at Γ. It has 97% of its kinetic energy on Sr, and moves the atoms mostly along c. Sr moves furthest. So the crystal would probably distort at 0 K, unless zero-point motion prevents it. Heat can make such a structure stable, which harmonic phonons can't show."]}, "run_times": {"this_property": ["Our DFT code, r²SCAN+rVV10 single point (18 atoms, 72 k-points): 26 s on 4 vCPUs (AMD EPYC).", "Our DFT code, r²SCAN+rVV10 single point, 29 runs: from 15 s (18 atoms, 72 k-points) to 44 s (36 atoms, 36 k-points) on 16 vCPUs (AMD EPYC), summing to 15 min.", "Our DFT code, r²SCAN DFPT permittivity and Born charges with their ground state (18 atoms, 80 k-points, 175-point k-mesh for the density and further k-points of its own for the field's response): 75 s on 16 vCPUs (AMD EPYC).", "phonopy, phonon spectrum and thermal properties from given force constants (18 atoms): 3 s on 4 vCPUs (AMD EPYC).", "phonopy, phonon density of states from given force constants (18 atoms): 2 s on 4 vCPUs (AMD EPYC).", "Together these used 4.4 vCPU-hours."]}}